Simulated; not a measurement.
{"formula": "Sr2PdTiO6", "space_group": "P2_1/c", "property": "elastic stiffness", "method": {"name": "r²SCAN, from the stresses under small strains with the atoms relaxed, at 0 K", "program": "dft", "known_error": "In our tests of r²SCAN on semiconductors and insulators without moments, the bulk modulus was typically 6% from the measured one (167 crystals), and the shear modulus 4%, mostly too high (57)."}, "notes": ["The remaining notes are on the crystal's structure and ground state.", "In our tests on compounds of Rh, Ir, Pd, Pt or Au with oxygen or a halogen, the gap in r²SCAN was typically 30 to 50% narrower than HSE06's, which may itself be too wide."], "caution": "Some of these results are doubtful; see the notes after them.", "structure": {"cell": {"a": 5.558, "b": 5.52, "c": 9.586, "beta": 125.44}, "sites": [["Sr", "4e", 0.248, 0.0088, 0.7497], ["Pd", "2a", 0, 0, 0], ["Ti", "2d", 0.5, 0, 0.5], ["O", "4e", 0.2159, 0.2329, 0.4773], ["O", "4e", 0.2442, 0.7381, 0.477], ["O", "4e", 0.2969, 0.0015, 0.2529]], "relaxed_in": "r²SCAN", "starting_structure": "a guess, made by putting other elements into another crystal's structure, and relaxing or resizing it with learned potentials"}, "values": {"bulk_modulus_GPa": null, "shear_modulus_GPa": null, "young_modulus_GPa": null, "poisson_ratio": null, "elastically_stable": null, "elastic_constants_GPa": null, "density_g_per_cm3": 5.9}, "ground_state": {"method": "r²SCAN", "program": "dft", "energy_above_hull_meV_per_atom": 4, "magnetic_order": "none"}, "notes_on_the_results": {"notes": ["A strain of about 1% moves atoms by up to 0.31 Å, too far for the stresses to be taken as linear in it, so there are no reliable elastic constants. The crystal is very soft along that motion, or unstable. Atoms of the site O2, counting that element's sites in the structure's order, move furthest, one of them roughly along [011], under the strain ε₅ = −1.5%, ε₆ = +1.5% (x along a and y in the plane of a and b).", "A linear fit to the stresses all the same gives, in GPa, C₁₁ = 293, C₁₂ = 119, C₁₃ = 138, C₂₂ = 296, C₂₃ = 110, C₃₃ = 293, C₄₄ = 35.4, C₅₅ = 57.0, C₆₆ = 44.6, C₁₅ = −2.4, C₂₅ = −4.8, C₃₅ = 8.2, C₄₆ = 0.2 (atoms relaxed under strains of about 1%, x along a and y in the plane of a and b). Hill's mean of those gives a bulk modulus of 179 GPa and a shear modulus of 58.0 GPa. These numbers may be far off, and don't count as results."]}, "run_times": {"this_property": ["r²SCAN relaxation in a fixed cell for the elastic constants, 8 runs (20 atoms, 72 k-points): from 9 s (4 steps) to 82 s (9 steps) on 16 vCPUs, summing to 4.5 min."]}}